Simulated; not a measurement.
{"formula": "La5ZnGe3", "space_group": "P6_3/mcm", "property": "magnetic ground state among collinear orders", "method": {"name": "r²SCAN", "program": "dft", "known_error": "On metals with no moment on V to Ni or in an f shell in our tests, it told rightly whether a magnet has a net moment or is an antiferromagnet in 4 of 7, gave moments to 7 of 18 that have no magnetic order, and made weak magnets' moments several times too large. Its competing phases and elements may have used any of our builds. Put on one zero, their energies agreed within 0.13 meV per atom in nine of ten, but about one magnetic run in fifty ended in another state."}, "notes": ["The moments are spins alone, and a site's is that within a sphere whose radius is about 0.4 of its atom's shortest bond.", "A label such as La1 counts that element's sites, in the structure's order.", "The polarisation is averaged over about 0.1 eV.", "r²SCAN can give a metal moments that are too large, or that the real one lacks, and can choose the wrong order."], "caution": "Some of these results are doubtful; see the notes after them.", "values": {"magnetic_order": "ferromagnetic", "kind_of_order_is_decided_in_this_method": true, "net_moment_μB_per_formula_unit": 2.44, "magnetisation_T": 0.11, "site_moments_μB": {"La1": 0.42, "La2": 0.13, "Zn": 0.04, "Ge": -0.05}, "spin_polarisation_at_fermi_level_percent": 45, "list_of_orders": [{"order": "parallel spins", "energy_meV_per_magnetic_atom": 0}, {"order": "spins opposed in none of the La1–La1 pairs at 3.34 Å and 1/3 at 5.39 Å", "energy_meV_per_magnetic_atom": 21}, {"order": "spins opposed in half of the La1–La1 pairs at 3.34 Å and none at 5.39 Å (0.2 μB on La)", "energy_meV_per_magnetic_atom": 35}, {"order": "spins opposed in none of the La1–La1 pairs at 3.34 Å and 2/3 at 5.39 Å (0.3 μB on La)", "energy_meV_per_magnetic_atom": 41}]}, "structure": {"cell": {"a": 9.332, "c": 6.674}, "sites": [["La", "4d", "1/3", "2/3", 0], ["La", "6g", 0.2845, 0, 0.25], ["Zn", "2b", 0, 0, 0], ["Ge", "6g", 0.6312, 0, 0.25]], "relaxed_in": "r²SCAN", "starting_structure": "a guess, made by putting other elements into another crystal's structure, and relaxing or resizing it with learned potentials"}, "ground_state": {"method": "r²SCAN", "program": "dft", "energy_above_hull_meV_per_atom": 118}, "notes_on_the_results": {"notes": ["By their coarse meshes of k-points, the list's energies can be several meV off.", "This is the lowest state found from 13 collinear starts. The list's distances and energies, per magnetic atom, are from rougher runs with fewer k-points, on the structure relaxed from parallel spins. With the full k-points, and relaxed only where that promised a gain, the best other state lies 23 meV per magnetic atom higher. The list leaves out further states, from +47 up. The atoms that count as magnetic here are 2/5 of the La."]}}